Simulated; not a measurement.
{"formula": "Sr3Ca2Si2N6", "space_group": "C2/c", "property": "effective masses", "method": {"name": "r²SCAN without spin–orbit coupling or phonons, as the bare bands' conductivity masses, averaged over each edge's carriers at 300 K", "program": "The DFT code and BoltzTraP2 26.3.1", "known_error": "In our tests against HSE06 with spin–orbit coupling, r²SCAN's mean masses were 8% off for the electrons of 12 semiconductors and 13% off for the holes of nine, which were mostly too light."}, "notes": ["A carrier's mass is the harmonic mean over directions.", "The distance to the next band is the least at one k-point, among the states within 0.1 eV of the edge.", "Coordinates of k are in the reciprocal axes of the conventional cell.", "The remaining notes are on the crystal's structure and ground state.", "The gap in r²SCAN is typically 20 to 30% too narrow, by our tests."], "structure": {"cell": {"a": 9.923, "b": 6.396, "c": 13.016, "beta": 101.28}, "sites": [["Sr", "4e", 0, 0.1101, 0.25], ["Sr", "8f", 0.0607, 0.2371, 0.9959], ["Ca", "8f", 0.1535, 0.4229, 0.7166], ["Si", "8f", 0.2219, 0.3626, 0.4228], ["N", "8f", 0.0602, 0.4558, 0.371], ["N", "8f", 0.1579, 0.0662, 0.6516], ["N", "8f", 0.2196, 0.0802, 0.4404]], "relaxed_in": "r²SCAN", "starting_structure": "a guess, made by putting other elements into another crystal's structure, and relaxing or resizing it with learned potentials"}, "values": {"electron_mass_mₑ": 0.48, "electron_masses_by_direction_mₑ": {"along b": 0.44, "at 19° from [10−1]": 0.5, "at 4° from [101]": 0.53}, "electron_density_of_states_mass_mₑ": 0.47, "effective_density_of_conduction_states_at_300_K_per_cm3": 8e+18, "conduction_bottom_at": "Γ", "distance_to_the_next_conduction_band_eV": 0.51, "hole_mass_mₑ": 1.3, "hole_masses_by_direction_mₑ": {"at 5° from a": 0.67, "at 5° from the normal to the ab plane": 1.6, "along b": 5.4}, "hole_density_of_states_mass_mₑ": 1.8, "effective_density_of_valence_states_at_300_K_per_cm3": 6.2e+19, "valence_top_at": "zone-boundary point k = (1, 0, 0)", "distance_to_the_next_valence_band_eV": 0.08}, "ground_state": {"method": "r²SCAN", "program": "dft", "energy_above_hull_meV_per_atom": 0, "magnetic_order": "none"}, "run_times": {"this_property": ["r²SCAN single point with band energies, 6 runs (26 atoms, 30 k-points): from 11 s (bands at 44 k-points) to 43 s (bands at 320 k-points) on 16 vCPUs (AMD EPYC), summing to 3.0 min.", "BoltzTraP2, band interpolation and Boltzmann transport (26 atoms, 6 bands, 586 irreducible k-points): 25 s on 4 vCPUs (AMD EPYC).", "Together these used 50 vCPU-minutes."]}}